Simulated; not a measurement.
{"formula": "Li3Mg2SbS6", "space_group": "C2/m", "property": "band gap", "method": {"name": "HSE06, without phonons or spin–orbit coupling, but for the values that name the coupling", "program": "dft", "known_error": "In our tests on 150 semiconductors to which it gave 1 to 4 eV, HSE06 missed the measured gap by 0.3 eV on average, and was up to about 1 eV too narrow in ionic ones."}, "notes": ["HSE06's band edges were sought on its k-mesh, at points where the ground state's bands lie at or near their edges, and where its own levels pointed to a narrower gap. So a place that symmetry doesn't fix is usually taken from those bands, and is only rough.", "The change that spin–orbit coupling makes to the gap is from HSE06 made self-consistent with it.", "Coordinates of k are in the reciprocal axes of the conventional cell."], "values": {"band_gap_eV": 1.85, "gap_type": "indirect", "valence_top_at": "zone-boundary point k = (0, 1, 0)", "conduction_bottom_at": "near k = (0.64, 0, −0.5)", "least_direct_gap_eV": 1.99, "least_direct_gap_at": "near k = (0.65, 0.02, −0.55)", "band_gap_with_spin_orbit_eV": 1.86, "least_direct_gap_with_spin_orbit_eV": 1.99}, "structure": {"cell": {"a": 6.375, "b": 11.073, "c": 6.455, "beta": 108.94}, "sites": [["Li", "2a", 0, 0, 0], ["Li", "4g", 0, 0.3507, 0], ["Mg", "4h", 0, 0.1684, 0.5], ["Sb", "2d", 0, 0.5, 0.5], ["S", "4i", 0.2529, 0, 0.7326], ["S", "8j", 0.2375, 0.3399, 0.739]], "relaxed_in": "r²SCAN", "starting_structure": "a guess, made by putting other elements into another crystal's structure, and relaxing or resizing it with learned potentials"}, "ground_state": {"method": "r²SCAN", "program": "dft", "energy_above_hull_meV_per_atom": 16, "band_gap_eV": 1.3, "band_gap_with_spin_orbit_eV": 1.31, "magnetic_order": "none"}, "run_times": {"this_property": ["HSE06 single point with band energies, 2 runs (12 atoms): 14 s (3×3×3 k-mesh, bands at 3 k-points) and 21 s (80 k-points, bands at 8 k-points) on 16 vCPUs.", "HSE06+SOC single point with band energies (12 atoms, 3×3×3 k-mesh, bands at 3 k-points): 64 s on 16 vCPUs (Intel Xeon).", "Together these used 26 vCPU-minutes."]}}